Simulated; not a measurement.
{"material": "F-43m ZnS(110) on Pbam Ca₂SnO₄(101)", "family": "junctions of semiconductors and insulators", "design": {"substrate": "Ca2SnO4", "film": "ZnS", "fit": 1}, "method": "One abrupt interface between two stoichiometric slabs in vacuum, at 0 K, with the film strained to the substrate. Indices are on the axes of each space group's standard setting. Each crystal was relaxed beforehand in r²SCAN+rVV10 in VASP. The learned potential PET-MAD ranked its faces and endings, and with D3 chose the arrangement, and but for magnetic metals and some other magnets set the film's thinning and inner displacements and each slab's far face, which DFT holds as they are. r²SCAN+rVV10 in our DFT code (PAW, 480 eV, dipole correction) relaxed up to 6 Å on each side of the interface, and the same atoms of each slab alone, for up to three pairs of endings. The values are those of the pair with the highest work of separation less the cost of its two cuts, which is the potential's less what the bare slabs gain in DFT. Band edges are those of the unstrained bulk crystals in HSE06, plus any spin–orbit shift from r²SCAN in VASP, lined up by the atoms' potentials in each slab's middle, and followed to the interface along any field there.", "check_against_measurements": {"summary": "The valence offsets were compared with published measurements on 103 pairs, whatever face was measured, and the conduction offsets on 40, many of them derived from measured gaps. They were 0.91 and 0.93 eV off (root mean square). Half of the valence offsets were within 0.38 eV, but 19 missed by over 1 eV, and the worst by 3.9 eV. Sorted afterwards, those with a face that is said to be made neutral by a partly filled plane, or with a warning of a field, did no better than predicting no change, and those with a gap of over 6 eV were about 1.2 eV off. The work and the dipole are unchecked. About a fifth of the library was added after this comparison: most of its magnets, ordered alloys and semimetals, every crystal of over 24 atoms, and those with Pr, Nd or a noble gas.", "properties": {"valence offset": {"bar": "missed, with a mean error in a change of 0.92 eV, against a bar of 0.35 and 1.76 for predicting no change", "least_change_taken_as_resolved": "0.95 eV"}, "conduction offset": {"bar": "missed, with a mean error in a change of 0.70 eV, against a bar of 0.35 and 1.42 for predicting no change", "least_change_taken_as_resolved": "0.95 eV"}}}, "known_limit": "Our DFT code often warns that a k-mesh, which is shifted off Γ, lacks the crystal's symmetry. For 107 bulk crystals with that warning, the HSE06 gaps were within 0.1 eV of VASP's. Its effect on the slabs is untested.", "warnings": ["Nothing tests how far the two crystals would react in time, or whether this interface could be grown. Other faces, endings or oxygen contents can give very different values."], "caution": "Some of these results are doubtful; see the notes after them.", "substrate": {"formula": "Ca2SnO4", "space_group": "Pbam", "lattice_lengths_A": [5.748, 9.68, 3.268], "face": "(101)", "cells_in_the_ending": 1, "outer_planes_before_relaxing": "O, CaO at 0.5 Å, CaSn at 0.9 Å, O₂ at 1.3 Å (the cut goes through a plane of O₃, and leaves it partly filled, with O)", "on_the_relaxed_bare_face": "each element's outermost atom lies at a depth of 0.0 Å for O, 0.2 Å for Ca and 0.6 Å for Sn", "hse06_gap_eV": 4.47, "r2scan_rvv10_gap_without_spin_orbit_coupling_eV": 3.46, "spin_orbit_coupling_included": true, "bare_ionisation_energy_eV": 6.29, "bare_electron_affinity_eV": 1.82}, "film": {"formula": "ZnS", "space_group": "F-43m", "lattice_lengths_A": [5.37, 5.37, 5.37], "face": "(110)", "cells_in_the_ending": 1, "outer_planes_before_relaxing": "ZnS, ZnS at 1.9 Å", "on_the_relaxed_bare_face": "each element's outermost atom lies at a depth of 0.0 Å for S and 0.5 Å for Zn", "note": "The lattice lengths are the unstrained crystal's, and the bare levels the strained film's.", "hse06_gap_eV": 3.4, "r2scan_rvv10_gap_without_spin_orbit_coupling_eV": 2.7, "spin_orbit_coupling_included": true, "bare_ionisation_energy_eV": 6.76, "bare_electron_affinity_eV": 3.36}, "fit": "3 cells of ZnS(110) on 1 of Ca₂SnO₄(101), with [1-1-2] along [10-1], in 64.0 Å² and 151 atoms; the film is strained by +4.1% and +0.5% in the plane and −1.3% along its normal", "values": {"valence_offset_eV": 1.16, "conduction_offset_eV": 0.09, "work_of_separation_J_per_m2": 0.87, "shortest_distance_across_A": 1.95, "interface_dipole_eV": 1.63, "alignment": "between types I and II, as the two conduction edges are nearly level"}, "standard_errors": {}, "definitions": {"valence_offset_eV": "The film's valence edge less the substrate's.", "conduction_offset_eV": "The film's conduction edge less the substrate's.", "work_of_separation_J_per_m2": "The energy to part the interface into two relaxed slabs, with the film still strained.", "shortest_distance_across_A": "The shortest distance between an atom of the substrate and one of the film.", "interface_dipole_eV": "How far joining raises the film's levels against the substrate's, from where a common vacuum level puts them."}, "search": ["the learned potential PET-MAD, with D3's dispersion, relaxed 32 placings, and has a work of separation of 0.90 J/m² for this one", "Ca₂SnO₄ ends, before relaxing and in one cell of its face, in O, CaO at 0.5 Å, CaSn at 0.9 Å, O₂ at 1.3 Å (the cut goes through a plane of O₃, and leaves it partly filled, with O)", "ZnS ends, before relaxing and in one cell of its face, in ZnS, ZnS at 1.9 Å"], "other_endings": [], "bonding": "shortest distance across 1.95 Å (Zn–O, the film's atom first); contacts within 1.17 times their covalent radii and 0.7 Å of both atoms' shortest: Zn–O 3.1 per nm² at 1.95–1.97 Å, S–Ca 3.1 per nm² at 2.78–2.92 Å", "structure": {"cell_A": [[6.612, 0.0, 0.0], [0.0, 9.68, 0.0], [0.0, 0.0, 50.4]], "symbols": "O O Ca Sn Ca O O O O Ca Sn Ca O O O O Ca Sn Ca O O O O Ca Sn Ca O O O O Ca Sn Ca O O O O Ca Sn Ca O O O O Ca Sn Ca O O O O Ca Sn Ca O O O O Ca Sn Ca O O O O Ca Sn Ca O O O O Ca Sn Ca O O O O Ca Sn Ca O O O O Ca Sn Ca O O Zn S Zn S Zn S Zn S Zn S Zn S Zn S Zn S Zn S Zn S Zn S Zn S Zn S Zn S Zn S Zn S Zn S Zn S Zn S Zn S Zn S Zn S Zn S Zn S Zn S Zn S Zn S Zn S Zn S Zn S", "substrate_atoms": 91, "positions_from_the_learned_potential_A": [[1.82, 4.42, 6.95], [5.6, 3.1, 6.95], [2.65, 6.39, 7.17], [6.51, 4.74, 7.5], [3.4, 2.91, 7.4], [0.43, 6.71, 7.61], [4.24, 0.36, 8.11], [4.54, 5.5, 8.1], [1.66, 1.76, 8.39], [5.3, 7.93, 8.51], [2.44, 0.05, 8.96], [6.0, 1.69, 8.75], [2.93, 7.76, 9.02], [0.11, 4.41, 9.54], [0.43, 9.14, 9.54], [4.08, 3.01, 9.71], [1.09, 6.63, 9.98], [4.74, 4.87, 10.14], [1.83, 3.11, 10.34], [5.44, 6.75, 10.55], [2.65, 0.42, 10.97], [2.83, 5.35, 10.94], [0.0, 1.85, 11.14], [3.62, 7.9, 11.4], [0.64, 9.67, 11.6], [4.36, 1.8, 11.74], [1.34, 7.8, 11.98], [5.1, 4.36, 12.21], [5.33, 9.21, 12.34], [2.47, 2.97, 12.6], [6.11, 6.6, 12.79], [3.15, 4.84, 12.99], [0.2, 3.08, 13.19], [3.84, 6.71, 13.38], [0.98, 0.48, 13.63], [1.21, 5.32, 13.76], [4.97, 1.87, 14.02], [2.0, 7.92, 14.21], [5.65, 0.0, 14.41], [2.7, 1.76, 14.61], [6.34, 7.81, 14.8], [3.48, 4.36, 15.05], [3.71, 9.21, 15.18], [0.86, 2.97, 15.44], [4.5, 6.6, 15.63], [1.54, 4.84, 15.83], [5.2, 3.08, 16.03], [2.22, 6.71, 16.22], [5.98, 0.48, 16.47], [6.21, 5.32, 16.6], [3.35, 1.87, 16.86], [0.38, 7.92, 17.05], [4.04, 0.0, 17.25], [1.08, 1.76, 17.45], [4.72, 7.81, 17.64], [1.87, 4.36, 17.89], [2.1, 9.21, 18.02], [5.85, 2.97, 18.28], [2.88, 6.6, 18.47], [6.54, 4.84, 18.67], [3.58, 3.08, 18.87], [0.61, 6.71, 19.06], [4.36, 0.48, 19.31], [4.6, 5.3, 19.45], [1.75, 1.89, 19.69], [5.34, 7.91, 19.9], [2.43, 0.01, 20.06], [6.08, 1.79, 20.29], [3.08, 7.82, 20.49], [0.27, 4.34, 20.72], [0.43, 9.26, 20.7], [4.26, 2.95, 21.15], [1.26, 6.54, 21.3], [4.96, 4.83, 21.51], [2.01, 3.06, 21.71], [5.6, 6.71, 21.91], [2.65, 0.49, 22.12], [3.02, 5.34, 22.26], [0.14, 1.87, 22.67], [3.68, 7.95, 22.82], [0.65, 9.58, 22.71], [4.37, 1.63, 23.22], [1.42, 7.84, 23.24], [5.3, 4.39, 23.54], [5.45, 9.24, 23.51], [2.72, 2.99, 23.93], [6.29, 6.72, 24.23], [3.35, 4.86, 24.26], [0.51, 3.13, 24.54], [3.95, 6.72, 24.87], [1.41, 5.11, 24.92], [1.56, 1.75, 42.92], [6.23, 0.71, 43.45], [5.16, 1.5, 41.56], [2.97, 0.66, 41.49], [1.85, 1.51, 39.6], [1.86, 3.89, 39.63], [5.17, 1.5, 37.75], [2.98, 0.66, 37.75], [1.86, 1.5, 35.87], [6.28, 0.66, 35.87], [5.17, 1.5, 34.0], [2.98, 0.66, 34.0], [1.86, 1.5, 32.13], [1.87, 3.88, 32.13], [5.15, 1.54, 30.3], [2.96, 0.66, 30.2], [1.9, 1.38, 28.21], [1.9, 3.85, 28.36], [4.75, 1.66, 26.98], [2.95, 0.55, 26.28], [5.97, 8.2, 42.92], [4.02, 7.16, 43.45], [2.96, 7.96, 41.56], [0.77, 7.11, 41.49], [6.26, 7.96, 39.6], [6.27, 0.66, 39.63], [2.96, 7.96, 37.75], [0.77, 7.11, 37.75], [6.27, 7.96, 35.87], [4.08, 7.11, 35.87], [2.96, 7.96, 34.0], [0.77, 7.11, 34.0], [6.27, 7.96, 32.13], [6.28, 0.66, 32.13], [2.97, 7.95, 30.22], [0.78, 7.09, 30.3], [6.22, 8.03, 28.51], [6.26, 0.72, 28.41], [3.07, 7.77, 26.3], [0.77, 7.44, 26.68], [3.76, 4.97, 42.92], [1.82, 3.94, 43.45], [0.75, 4.73, 41.56], [5.18, 3.88, 41.49], [4.06, 4.74, 39.6], [4.07, 7.12, 39.63], [0.76, 4.73, 37.75], [5.18, 3.88, 37.75], [4.06, 4.73, 35.87], [1.87, 3.88, 35.87], [0.76, 4.73, 34.0], [5.18, 3.88, 34.0], [4.06, 4.73, 32.13], [4.08, 7.11, 32.13], [0.78, 4.71, 30.25], [5.19, 3.89, 30.28], [4.09, 4.75, 28.41], [4.09, 7.1, 28.36], [0.92, 5.21, 26.8], [5.13, 3.87, 26.52]], "relaxed_positions_A": [[1.82, 4.42, 6.95], [5.6, 3.1, 6.95], [2.65, 6.39, 7.17], [6.51, 4.74, 7.5], [3.4, 2.91, 7.4], [0.43, 6.71, 7.61], [4.24, 0.36, 8.11], [4.54, 5.5, 8.1], [1.66, 1.76, 8.39], [5.3, 7.93, 8.51], [2.44, 0.05, 8.96], [6.0, 1.69, 8.75], [2.93, 7.76, 9.02], [0.11, 4.41, 9.54], [0.43, 9.14, 9.54], [4.08, 3.01, 9.71], [1.09, 6.63, 9.98], [4.74, 4.87, 10.14], [1.83, 3.11, 10.34], [5.44, 6.75, 10.55], [2.65, 0.42, 10.97], [2.83, 5.35, 10.94], [0.0, 1.85, 11.14], [3.62, 7.9, 11.4], [0.64, 9.67, 11.6], [4.36, 1.8, 11.74], [1.34, 7.8, 11.98], [5.1, 4.36, 12.21], [5.33, 9.21, 12.34], [2.47, 2.97, 12.6], [6.11, 6.6, 12.79], [3.15, 4.84, 12.99], [0.2, 3.08, 13.19], [3.84, 6.71, 13.38], [0.98, 0.48, 13.63], [1.21, 5.32, 13.76], [4.97, 1.87, 14.02], [2.0, 7.92, 14.21], [5.65, 0.0, 14.41], [2.7, 1.76, 14.61], [6.34, 7.81, 14.8], [3.48, 4.36, 15.05], [3.71, 9.21, 15.18], [0.86, 2.97, 15.44], [4.5, 6.6, 15.63], [1.54, 4.84, 15.83], [5.2, 3.08, 16.03], [2.22, 6.71, 16.22], [5.98, 0.48, 16.47], [6.21, 5.32, 16.6], [3.35, 1.87, 16.86], [0.38, 7.92, 17.05], [4.04, 0.0, 17.25], [1.08, 1.76, 17.45], [4.72, 7.81, 17.64], [1.87, 4.36, 17.89], [2.1, 9.21, 18.02], [5.85, 2.97, 18.28], [2.88, 6.6, 18.47], [6.54, 4.84, 18.67], [3.58, 3.08, 18.87], [0.61, 6.71, 19.06], [4.36, 0.48, 19.31], [4.6, 5.31, 19.45], [1.75, 1.88, 19.69], [5.34, 7.9, 19.91], [2.43, 0.01, 20.06], [6.07, 1.79, 20.29], [3.08, 7.82, 20.49], [0.27, 4.34, 20.72], [0.43, 9.26, 20.7], [4.26, 2.95, 21.15], [1.26, 6.55, 21.31], [4.96, 4.83, 21.51], [2.0, 3.05, 21.7], [5.61, 6.71, 21.91], [2.65, 0.49, 22.12], [3.02, 5.35, 22.26], [0.15, 1.86, 22.67], [3.68, 7.94, 22.82], [0.65, 9.58, 22.71], [4.36, 1.63, 23.2], [1.42, 7.84, 23.24], [5.3, 4.39, 23.54], [5.45, 9.24, 23.49], [2.71, 2.99, 23.92], [6.29, 6.73, 24.23], [3.36, 4.86, 24.27], [0.51, 3.12, 24.52], [3.95, 6.72, 24.87], [1.41, 5.1, 24.92], [1.55, 1.75, 42.93], [6.22, 0.71, 43.46], [5.15, 1.5, 41.57], [2.97, 0.66, 41.5], [1.85, 1.51, 39.61], [1.86, 3.89, 39.64], [5.16, 1.51, 37.76], [2.97, 0.66, 37.76], [1.86, 1.51, 35.89], [6.28, 0.66, 35.88], [5.16, 1.51, 34.01], [2.97, 0.66, 34.01], [1.86, 1.51, 32.14], [1.87, 3.89, 32.14], [5.14, 1.54, 30.31], [2.95, 0.67, 30.21], [1.89, 1.39, 28.22], [1.89, 3.85, 28.36], [4.76, 1.67, 26.98], [2.95, 0.54, 26.28], [5.96, 8.2, 42.93], [4.02, 7.16, 43.46], [2.95, 7.96, 41.57], [0.76, 7.11, 41.5], [6.26, 7.97, 39.61], [6.26, 0.67, 39.64], [2.96, 7.96, 37.76], [0.77, 7.11, 37.76], [6.26, 7.96, 35.89], [4.07, 7.11, 35.88], [2.96, 7.96, 34.01], [0.77, 7.11, 34.01], [6.26, 7.96, 32.14], [6.28, 0.66, 32.14], [2.96, 7.95, 30.23], [0.78, 7.1, 30.31], [6.22, 8.02, 28.52], [6.26, 0.72, 28.42], [3.07, 7.76, 26.31], [0.77, 7.43, 26.69], [3.76, 4.98, 42.93], [1.82, 3.94, 43.46], [0.75, 4.73, 41.57], [5.17, 3.88, 41.5], [4.05, 4.74, 39.61], [4.06, 7.12, 39.64], [0.75, 4.73, 37.76], [5.18, 3.89, 37.76], [4.06, 4.73, 35.89], [1.87, 3.89, 35.88], [0.75, 4.73, 34.01], [5.18, 3.89, 34.01], [4.06, 4.73, 32.14], [4.07, 7.11, 32.14], [0.77, 4.72, 30.26], [5.19, 3.89, 30.29], [4.08, 4.76, 28.42], [4.09, 7.1, 28.37], [0.89, 5.18, 26.79], [5.13, 3.88, 26.51]], "largest_force_eV_per_A": 0.014}, "notes_on_the_results": {"warnings": ["Ca₂SnO₄'s bare levels, and so the dipole, are those of its partly filled plane, and may be far from a real surface's. So may the line-up, where the crystals hardly bond."]}, "run_times": ["structure search with the learned potential PET-MAD and D3 (151 atoms): 293 s on 16 vCPUs (AMD EPYC).", "r²SCAN+rVV10 potentials and edges of a bulk crystal in our DFT code, 2 runs (2 to 14 atoms): 4 to 17 s each on 16 vCPUs (AMD EPYC, Intel Xeon).", "HSE06 band edges of a bulk crystal in our DFT code, 2 runs (2 to 14 atoms): 9 to 13 s each on 16 vCPUs (AMD EPYC, Intel Xeon).", "r²SCAN+rVV10 relaxation of a slab in our DFT code, 3 runs (60 to 151 atoms): 33 to 375 s each on 16 vCPUs (AMD EPYC, Intel Xeon).", "r²SCAN+rVV10 single point of a slab in our DFT code, 3 runs (60 to 151 atoms): 50 to 223 s each on 16 vCPUs (AMD EPYC, Intel Xeon)."]}